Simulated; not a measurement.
{"material": "amorphous Sr₄₂Si₃₇Al₂₁ oxynitride with 37% N", "family": "silicate, aluminate and oxynitride glasses", "design": {"Al": 21, "Mg": 0, "Sr": 42, "La": 0, "Y": 0, "Sc": 0, "Ta": 0, "Ti": 0, "nitrogen": 37}, "nominal_atomic_percent": {"Sr": 18.71, "Si": 16.48, "Al": 9.36, "O": 34.93, "N": 20.52}, "method": "One small cell of this glass, which a learned potential quenched from the melt. r²SCAN in the DFT code relaxed the atoms without spin, in a cell whose volume the potential had set, and HSE06 was run on the result. A gap lies between a cell's highest filled and lowest empty levels at Γ, so tail and defect states count. The formation energy is from the elements' crystals and O₂ and N₂ molecules, with no correction. The quench is many orders of magnitude faster than any real melt's, and the glass has no hydrogen or pores, so a deposited film may be denser or lighter. This composition may crystallise, unmix or lose nitrogen when it is really melted.", "check_against_measurements": "None of these values has been checked against measurements.", "atoms_in_the_cell": {"Al": 7, "N": 17, "O": 28, "Si": 14, "Sr": 15}, "shows_crystalline_order": false, "formation_energy_ev_per_atom": -2.387, "r2scan_gap_ev": 2.569, "hse06_gap_ev": 3.405, "relaxation": {"converged": true, "steps": 7, "energy_change_ev": -0.165, "largest_force_left_ev_per_angstrom": 0.044}, "structure_from_the_learned_potential": {"cubic_cell_side_angstrom": 10.599, "positions_angstrom": {"Al": [[10.527, 8.849, 1.063], [6.832, 10.546, 6.919], [5.491, 3.894, 0.542], [1.212, 0.148, 9.526], [4.566, 2.739, 3.116], [1.944, 9.829, 6.344], [3.396, 4.723, 4.711]], "N": [[8.677, 0.077, 6.907], [6.902, 2.95, 8.541], [2.226, 4.938, 3.363], [3.118, 7.375, 0.686], [5.615, 6.996, 1.948], [1.425, 9.199, 2.064], [3.316, 0.18, 5.606], [2.312, 8.041, 6.589], [4.05, 2.974, 4.875], [4.323, 2.149, 7.591], [6.034, 1.108, 5.656], [4.892, 2.267, 10.4], [0.866, 0.048, 7.731], [3.78, 10.455, 1.024], [2.029, 6.152, 8.854], [7.71, 5.231, 6.221], [3.18, 2.611, 1.873]], "O": [[4.476, 6.721, 7.531], [7.25, 5.897, 3.538], [5.425, 4.228, 2.405], [9.342, 2.893, 9.958], [10.541, 1.836, 5.808], [6.215, 8.947, 6.81], [7.294, 4.033, 0.483], [4.79, 5.837, 4.434], [5.76, 1.47, 2.882], [4.919, 5.388, 10.418], [8.308, 5.227, 8.983], [2.117, 1.536, 10.155], [10.354, 10.091, 10.365], [2.706, 5.25, 6.304], [9.621, 6.469, 4.411], [0.377, 9.888, 5.315], [9.107, 7.104, 7.496], [8.99, 8.587, 1.86], [8.142, 0.966, 3.866], [8.846, 3.973, 4.087], [6.364, 9.636, 3.825], [10.181, 4.5, 7.231], [1.755, 4.816, 0.625], [6.183, 0.37, 8.64], [0.594, 2.982, 2.438], [0.375, 7.156, 0.289], [2.183, 9.325, 9.87], [5.56, 8.023, 10.148]], "Si": [[8.938, 5.503, 7.395], [1.935, 3.872, 2.071], [10.298, 0.37, 6.481], [3.498, 1.498, 0.547], [2.673, 9.135, 0.9], [5.505, 1.941, 8.785], [5.681, 5.776, 3.058], [4.774, 6.896, 0.48], [1.866, 6.388, 10.54], [2.838, 6.596, 7.376], [8.369, 5.432, 4.654], [7.98, 3.708, 9.588], [4.3, 1.564, 5.968], [6.553, 0.651, 4.08]], "Sr": [[6.115, 9.592, 1.436], [0.345, 8.092, 8.414], [8.211, 2.577, 6.016], [1.783, 0.757, 3.441], [5.293, 4.444, 6.991], [4.694, 8.397, 5.139], [8.862, 2.581, 2.173], [8.717, 8.953, 4.447], [0.5, 3.992, 4.986], [1.286, 7.294, 3.836], [6.766, 7.204, 8.232], [4.233, 9.328, 8.521], [8.355, 6.396, 1.259], [8.596, 0.694, 9.296], [1.311, 3.628, 8.841]]}}, "structure_relaxed_by_dft": {"cubic_cell_side_angstrom": 10.599, "positions_angstrom": {"Al": [[10.515, 8.86, 1.04], [6.834, 10.537, 6.907], [5.474, 3.886, 0.567], [1.199, 0.177, 9.517], [4.562, 2.733, 3.13], [1.973, 9.829, 6.35], [3.382, 4.72, 4.719]], "N": [[8.675, 0.088, 6.838], [6.917, 2.928, 8.563], [2.225, 4.967, 3.367], [3.127, 7.413, 0.648], [5.584, 7.002, 1.99], [1.394, 9.215, 2.068], [3.325, 0.171, 5.579], [2.356, 8.041, 6.617], [4.054, 2.973, 4.892], [4.332, 2.094, 7.603], [6.058, 1.107, 5.65], [4.913, 2.247, 10.417], [0.856, 0.078, 7.716], [3.777, 10.436, 1.002], [2.008, 6.169, 8.846], [7.735, 5.227, 6.228], [3.182, 2.621, 1.884]], "O": [[4.48, 6.642, 7.547], [7.231, 5.937, 3.569], [5.419, 4.232, 2.433], [9.338, 2.897, 9.988], [10.561, 1.756, 5.65], [6.156, 8.957, 6.857], [7.288, 4.028, 0.511], [4.786, 5.828, 4.485], [5.727, 1.442, 2.901], [4.893, 5.381, 10.468], [8.308, 5.206, 9.0], [2.119, 1.546, 10.169], [10.323, 10.116, 10.351], [2.652, 5.254, 6.281], [9.599, 6.529, 4.414], [0.395, 9.818, 5.32], [9.144, 7.056, 7.539], [8.934, 8.624, 1.778], [8.143, 0.97, 3.789], [8.859, 4.021, 4.063], [6.398, 9.642, 3.839], [10.164, 4.414, 7.238], [1.744, 4.843, 0.632], [6.222, 0.369, 8.641], [0.61, 3.009, 2.426], [0.384, 7.188, 0.268], [2.144, 9.344, 9.869], [5.636, 7.976, 10.177]], "Si": [[8.962, 5.466, 7.421], [1.947, 3.904, 2.074], [10.311, 0.348, 6.435], [3.497, 1.498, 0.559], [2.638, 9.148, 0.886], [5.52, 1.929, 8.799], [5.659, 5.775, 3.101], [4.776, 6.892, 0.504], [1.867, 6.406, 10.533], [2.846, 6.56, 7.372], [8.375, 5.462, 4.661], [7.969, 3.705, 9.616], [4.318, 1.537, 5.967], [6.567, 0.66, 4.073]], "Sr": [[6.091, 9.607, 1.462], [0.362, 8.106, 8.399], [8.248, 2.571, 5.962], [1.75, 0.782, 3.474], [5.313, 4.377, 6.942], [4.697, 8.432, 5.145], [8.9, 2.61, 2.135], [8.745, 9.014, 4.33], [0.524, 3.957, 4.994], [1.286, 7.315, 3.9], [6.744, 7.157, 8.17], [4.254, 9.322, 8.603], [8.287, 6.421, 1.289], [8.617, 0.726, 9.242], [1.285, 3.658, 8.885]]}}, "run_times": ["a learned potential's quench at 7 K/ps in LAMMPS, 4 melts to a run, 4 runs (399 to 402 atoms): 4,358 to 4,685 s each on 4 vCPUs (AMD EPYC).", "a learned potential's quench of 6 small cells in LAMMPS (81 atoms): 275 s on 4 vCPUs (AMD EPYC).", "r²SCAN relaxation, 6 runs (78 to 81 atoms): 32 to 130 s each on 16 vCPUs (AMD EPYC).", "r²SCAN single point, 6 runs (78 to 81 atoms): 7 to 10 s each on 16 vCPUs (AMD EPYC, Intel Xeon).", "HSE06 single point, 6 runs (78 to 81 atoms): 16 to 53 s each on 16 vCPUs (AMD EPYC, Intel Xeon)."]}